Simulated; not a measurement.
{"series": "Pairs of O on a site of N with a defect on a site of Al in wurtzite AlN, at the charge 0", "what_changes": "the partner", "about": "These values are gathered from the members' own records, and the series may have further members that aren't given here. A pair of members is compared in the methods that have both. The methods disagree on it if two put it in opposite orders, each by more than any stated margin, and it's otherwise too close to tell if one is within that margin. Signs are counted likewise. A percentage is null where the mean size is within the margin. Agreement between methods doesn't show that they're right.", "quantities": [{"quantity": "the relaxation volume, in Å³", "methods_and_checks": ["Plane-wave PAW DFT, from supercells' stresses, with each method on its own lattice. Against measurements, and as a share of their mean size, HSE06 missed the volumes of 12 dopants in Si, Ge, GaAs and diamond by 20% on average, the pressure shifts of 16 levels in Si, Ge, GaAs and InP by 19%, and the traceless dipoles of 6 defects in Si and diamond by 26%, with every clear sign right. Most of those levels' shifts are largely the band's own. No other host was checked, and so no oxide or nitride."], "members": [{"member": "B on a site of Al", "HSE06": -5.6, "DD-r²SCAN": -5.6, "r²SCAN": -5.5}, {"member": "Be on a site of Al", "HSE06": -4.1, "DD-r²SCAN": -4.0, "r²SCAN": -4.1}, {"member": "Ca on a site of Al", "HSE06": 10.3, "DD-r²SCAN": 10.2, "r²SCAN": 10.3}, {"member": "Ge on a site of Al", "HSE06": 5.5, "DD-r²SCAN": 5.4, "r²SCAN": 5.8}, {"member": "Hf on a site of Al", "HSE06": 12.0, "DD-r²SCAN": 11.9, "r²SCAN": 12.0}, {"member": "Li on a site of Al", "HSE06": 1.8, "DD-r²SCAN": 1.7, "r²SCAN": 1.4}, {"member": "Mg on a site of Al", "HSE06": 3.1, "DD-r²SCAN": 2.9, "r²SCAN": 3.1, "HSEsol": 2.9}, {"member": "Sc on a site of Al", "HSE06": 7.6, "DD-r²SCAN": 7.5, "r²SCAN": 7.6}, {"member": "Si on a site of Al", "HSE06": 2.3, "DD-r²SCAN": 2.3, "r²SCAN": 2.5}, {"member": "Ti on a site of Al", "HSE06": 5.4, "DD-r²SCAN": 5.7, "r²SCAN": 5.2}, {"member": "Zn on a site of Al", "HSE06": 2.8, "DD-r²SCAN": 2.6, "r²SCAN": 2.6}, {"member": "Zr on a site of Al", "HSE06": 8.9, "DD-r²SCAN": 9.1, "r²SCAN": 9.3}, {"member": "a vacancy of Al", "HSE06": 2.3, "DD-r²SCAN": 2.4, "r²SCAN": 1.7}], "agreement": {"margin": 0.7, "all methods": {"on_each_member's_sign": {"agree": 13, "disagree": 0}, "on_each_pair's_order": {"agree": 69, "disagree": 0, "too_close_to_tell": 9}}, "DD-r²SCAN against HSE06": {"on_each_member's_sign": {"agree": 13, "disagree": 0}, "on_each_pair's_order": {"agree": 69, "disagree": 0, "too_close_to_tell": 9}, "mean_difference": -0.0154, "mean_absolute_difference_as_percent_of_the_mean_size": 2.2, "mean_absolute_difference_in_changes_between_members_as_percent_of_their_mean_size": 2.9}, "r²SCAN against HSE06": {"on_each_member's_sign": {"agree": 13, "disagree": 0}, "on_each_pair's_order": {"agree": 70, "disagree": 0, "too_close_to_tell": 8}, "mean_difference": -0.0308, "mean_absolute_difference_as_percent_of_the_mean_size": 3.3, "mean_absolute_difference_in_changes_between_members_as_percent_of_their_mean_size": 5.2}}}]}